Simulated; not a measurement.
{"material": "P2₁2₁2₁ Tl₂S₅(001) on F-43m ZnS(110)", "family": "junctions of semiconductors and insulators", "design": {"substrate": "ZnS", "film": "Tl2S5", "fit": 1}, "method": "Our DFT code. r²SCAN+rVV10 with PAW at 480 eV and a dipole correction, on two stoichiometric slabs that meet at one interface, in vacuum. A metal's slab is about 12 Å thick, and another's about 18 to 22 Å, or less in the densest crystals. The learned potential PET-MAD, with D3, thins the strained film, relaxes each slab's far face, and searches the placings of a few stored endings. It moves a magnetic metal, and some other magnets, only as a whole, and those thin as a usual metal does. For up to three pairs of endings, DFT then relaxes up to 6 Å on each side of the interface, with the rest of the film rigid, and the same atoms of each slab alone. The values are those of the pair with the highest work of separation less the cost of its two cuts, which is the potential's less what the bare slabs gain in DFT. Band edges are the unstrained bulk crystals' in HSE06, plus spin–orbit shifts from r²SCAN in VASP where an element is as heavy as Cu (in a magnet, only with Se, Br, Te or I). They are lined up by the atoms' potentials in each slab's middle, and followed to the interface along any field there. Where a metal's carriers enter r²SCAN's own bands, they are read just behind the relaxed atoms. The crystals were relaxed once beforehand in VASP's r²SCAN+rVV10, and PET-MAD ranked their faces.", "check_against_measurements": {"summary": "The valence offsets were compared with published measurements on 103 pairs, whatever face was measured, and the conduction offsets on 40, many of them derived from measured gaps. They were 0.91 and 0.93 eV off (root mean square). Half of the valence offsets were within 0.38 eV, but 19 missed by over 1 eV, and the worst by 3.9 eV. Sorted afterwards, those with a face that is said to be made neutral by a partly filled plane, or with a warning of a field, did no better than predicting no change, and those with a gap of over 6 eV were about 1.2 eV off. The work and the dipole are unchecked. About a fifth of the library was added after this comparison: most of its magnets, ordered alloys and semimetals, every crystal of over 24 atoms, and those with Pr, Nd or a noble gas.", "properties": {"valence offset": {"bar": "missed, with a mean error in a change of 0.92 eV, against a bar of 0.35 and 1.76 for predicting no change", "least_change_taken_as_resolved": "0.95 eV"}, "conduction offset": {"bar": "missed, with a mean error in a change of 0.70 eV, against a bar of 0.35 and 1.42 for predicting no change", "least_change_taken_as_resolved": "0.95 eV"}}}, "known_limit": "Our DFT code often warns that a k-mesh, which is shifted off Γ, lacks the crystal's symmetry. For 107 bulk crystals with that warning, the HSE06 gaps were within 0.1 eV of VASP's. Its effect on the slabs is untested.", "no_result": "The band edges of bulk Tl₂S₅ couldn't be calculated, so no DFT was run on the interface. The electrons did not reach self-consistency.", "run_times": ["r²SCAN+rVV10 potentials and edges of a bulk crystal in our DFT code, 2 runs (2 to 28 atoms): 4 to 10 s each on 16 vCPUs (AMD EPYC).", "HSE06 band edges of a bulk crystal in our DFT code (2 atoms): 9 s on 16 vCPUs (Intel Xeon).", "HSE06 band edges of a bulk crystal in our DFT code (28 atoms): 12 s on 60 vCPUs (AMD EPYC).", "structure search with the learned potential PET-MAD and D3 (246 atoms): 732 s on 16 vCPUs (AMD EPYC)."]}